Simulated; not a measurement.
{"formula": "K3Hg2SbO6", "space_group": "C2/m", "property": "orbital make-up of the electronic states", "method": {"name": "r²SCAN, with Löwdin's projections of the states", "program": "our DFT code", "known_error": "In our tests on 61 crystals, our DFT code and VASP agreed within 0.05 eV on a centre and 1 point on a share nine times in ten, but another choice of orbitals often changes a share by 10 to 60% of itself, and typically moves a centre by 0.1 eV, or by 0.3 for an early metal's d and 0.7 for a metal's p."}, "notes": ["Our DFT code projects the states on free atoms' orbitals, made orthogonal by Löwdin's method, and our own script averages over energy, so counts and shares are approximate.", "A shell's centre is the mean energy of the middle 80% of its filled states, over all its element's atoms, and its marks are the means around their 10% and 90% points. Its count includes its share of the bonds, so a formally empty shell has one too.", "What a shell has below the lowest energy that is counted, as in the 2s bands of N, O and F, is left out, so its count can be short.", "Energies are from the valence-band top, and states are counted down to −12 eV, or −17 for K 3p, Hg 5d and Sb 5s. A shell may have gaps between its marks, so its centre is a mean and needn't be a level. Weight in a distant band can pull a mark far out, and the centre too.", "The shares of the highest filled and the lowest empty state are means over any states that are degenerate with them. Those within 0.3 eV can differ, since a flatter band nearby can outweigh that state.", "These states are calculated without spin–orbit coupling, which would split Hg 5d and Sb 5p.", "The remaining notes are on the crystal's structure and ground state.", "The gap in r²SCAN is typically 20 to 30% too narrow, by our tests."], "caution": "Some of these results are doubtful; see the notes after them.", "structure": {"cell": {"a": 5.783, "b": 11.065, "c": 6.105, "beta": 102.52}, "sites": [["K", "2a", 0, 0, 0], ["K", "4g", 0, 0.3218, 0], ["Hg", "4h", 0, 0.1497, 0.5], ["Sb", "2d", 0, 0.5, 0.5], ["O", "4i", 0.3252, 0, 0.7378], ["O", "8j", 0.2248, 0.3665, 0.6691]], "relaxed_in": "r²SCAN", "starting_structure": "a guess, made by putting other elements into a known structure and scaling its cell"}, "values": {"filled_shells": {"K 3p": {"electrons_per_atom": 5.9, "centre_eV": -12.73, "lower_mark_eV": -13.2, "upper_mark_eV": -12.5}, "Hg 5d": {"electrons_per_atom": 9.8, "centre_eV": -5.71, "lower_mark_eV": -6.5, "upper_mark_eV": -3.6}, "Sb 5s": {"electrons_per_atom": 0.8, "centre_eV": -7.64, "lower_mark_eV": -8.2, "upper_mark_eV": -5.8}, "Sb 5p": {"electrons_per_atom": 1.1, "centre_eV": -4.14, "lower_mark_eV": -6.5, "upper_mark_eV": -2.9}, "O 2p": {"electrons_per_atom": 5.1, "centre_eV": -2.17, "lower_mark_eV": -5.4, "upper_mark_eV": -0.6}}, "shares_within_0.3_eV_of_the_valence_band_top_percent": {"O 2p": 84, "Hg 5d": 10, "the rest": 6}, "shares_within_0.3_eV_of_the_conduction_band_bottom_percent": {"O 2p": 29, "Hg 5d": 9, "Sb 5s": 4, "the rest": 58}, "shares_of_the_highest_filled_state_percent": {"O 2p": 85, "Hg 5d": 9, "the rest": 6}, "shares_of_the_lowest_empty_state_percent": {"O 2p": 28, "Hg 5d": 10, "Sb 5s": 3, "the rest": 59}}, "ground_state": {"method": "r²SCAN", "program": "our DFT code", "energy_above_hull_meV_per_atom": 11, "magnetic_order": "none"}, "notes_on_the_results": {"notes": ["The highest energy at which K 3p holds most of the states is −12.36 eV, and the next band begins 4.20 eV above that.", "The rest of the states lies in shells that aren't named, such as most elements' outer s, or in no orbital, as between the atoms. At the conduction-band bottom it is so large that the named shells are a poor description. Most metals' empty p shells aren't projected on, so their neighbours' counts and shares take in part of that weight."]}, "run_times": {"this_property": ["Our DFT code, r²SCAN single point with density of states (12 atoms, 5×5×5 k-mesh, 1,210-point k-mesh for the density of states): 14 s on 16 vCPUs (AMD EPYC)."]}}